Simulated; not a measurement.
{"material": "perovskite SrTiO₃ with 1 Ca for Sr and 1 Zr for Ti in 8 formula units, with its cations in a quasi-random order, stress-free", "wanted": "its energy against competing phases", "series": ["perovskite SrTiO₃ with 1 M for Sr and 1 Zr for Ti in 8 formula units, with its cations in a quasi-random order, stress-free: M changes", "perovskite SrTiO₃ with n times 1 Ca for Sr and 1 Zr for Ti, with its cations in a quasi-random order, stress-free: the share changes", "perovskite SrTiO₃ with 1 Ca for Sr and 1 M for Ti in 8 formula units, with its cations in a quasi-random order, stress-free: M changes", "perovskite SrTiO₃ with 1 Ca for Sr in 8 formula units, made neutral, with its cations in a quasi-random order, stress-free: what makes it neutral changes", "perovskite ATiO₃ with 1 Ca for A and 1 Zr for Ti in 8 formula units, with its cations in a quasi-random order, stress-free: A changes"], "method": "Plane-wave PAW DFT in VASP 6.6.1 (a patched build, r10), at 0 K and without spin, in a neutral periodic cell, Sr₇CaTi₇ZrO₂₄. It has a cutoff of 600 eV, mostly the GW potentials, a correction for Pulay stress, and 8 k-points, moved a quarter of a step off Γ. Its cations' order is the one in that cell whose pair correlations are nearest to a random alloy's. The learned potential PET-MAD searched for distortions from 34 shaken starts, and PBEsol relaxed its lowest 3 minima and went on from the lowest. Each functional relaxed the atoms and the lattice itself, and went on downhill wherever a vibration at Γ was unstable, alone or with a strain, whose stiffness was taken from the learned potential. So only distortions with this cell's period were tried. Each other phase has its own search and relaxations, in a cell and on a k-mesh of its own. HSE06's energies are for the r²SCAN+rVV10 structures, as PBEsol's on a fine k-mesh plus the hybrid's change from it on a coarse one.", "definitions": "A formula unit is that of the undoped host, SrTiO₃, with its share of any added or missing atoms. Energies have no zero-point or thermal part, and no surfaces. A cell's framework is the bonds of the cations on Ti's sites, up to 1.3 times each one's mean length. The cell counts as its phase while it keeps most of the ideal framework's bonds, gains few others, and keeps roughly its shape, so it may be tilted, distorted, or rebuilt around a dopant. Coordinations are Hoppe's effective ones. Other compounds of these elements, which weren't tried, may lie lower.", "known_errors": ["These energies have no check against measurements for such oxides.", "In four cases, finer k-meshes moved these energies by up to 1.5 meV per formula unit (6% of that difference), and HSE06's by up to 4 meV (1% of that one).", "A doped cell is one arrangement, and not an average over them. So the arrangement, and the cell's shape, can decide the sign of a change, and of a trend with the share.", "The learned potential slightly favours polar forms. Of the first 135 cells that were searched again from another seed, two ended lower, by 1 and 4 meV per formula unit. "], "a_formula_unit_could_split_into": {"perovskite SrTiO₃": 0.875, "perovskite CaZrO₃": 0.125}, "its energy over the compounds into which it could split, in meV per formula unit": {"r²SCAN+rVV10": 76.9, "PBEsol": 67.1, "LDA": 78.1, "HSE06": 69.9, "methods_agree_on_the_sign": "yes"}, "each_phase_in_r²SCAN+rVV10": {"perovskite": {"space_group": "P1", "a_b_c_A": [3.923, 3.917, 3.916], "volume_per_formula_unit_A3": 60.18, "mean_bond_A_and_coordination": {"Sr": [2.711, 10.5], "Ca": [2.604, 9.0], "Ti": [1.947, 5.7], "Zr": [2.062, 6.0]}, "framework's_bonds": {"ideal": 48, "lost": 0, "new": 0}, "largest_shift_from_an_ideal_site_A": 0.46, "HSE06_gap_eV": 3.76}, "perovskite SrTiO₃": {"space_group": "Cc", "a_b_c_A": [3.899, 3.899, 3.894], "volume_per_formula_unit_A3": 59.2, "mean_bond_A_and_coordination": {"Sr": [2.743, 11.7], "Ti": [1.949, 5.9]}, "framework's_bonds": {"ideal": 24, "lost": 0, "new": 0}, "largest_shift_from_an_ideal_site_A": 0.13, "HSE06_gap_eV": 3.49}, "perovskite CaZrO₃": {"space_group": "Pnma", "a_b_c_A": [4.003, 4.003, 3.995], "volume_per_formula_unit_A3": 63.97, "mean_bond_A_and_coordination": {"Ca": [2.438, 6.3], "Zr": [2.098, 6.0]}, "framework's_bonds": {"ideal": 24, "lost": 0, "new": 0}, "largest_shift_from_an_ideal_site_A": 0.65, "HSE06_gap_eV": 5.68}}, "run_times": ["a search with the learned potential PET-MAD, 3 runs (20 to 40 atoms): 64 to 254 s each on 16 vCPUs (AMD EPYC).", "PBEsol permittivity and Born charges by perturbation theory in Quantum ESPRESSO (40 atoms): 2,605 s on 32 vCPUs (AMD EPYC).", "PBEsol forces on displaced atoms in Quantum ESPRESSO, 3 runs (40 atoms): 537 to 750 s each on 32 vCPUs (AMD EPYC, Intel Xeon)."]}